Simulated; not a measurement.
{"series": "added HX (2.9 per nm², or 2 for each (1×1) cell of the unreconstructed face), on a rearranged form of bare β-Ga₂O₃(010)", "what_changes": "the halogen X", "about": "These values are gathered from the members' own records, and the series may have further members that aren't given here. A pair of members is compared in the methods that have both. The methods disagree on it if two put it in opposite orders, each by more than any stated margin, and it's otherwise too close to tell if one is within that margin. Signs are counted likewise. A percentage is null where the mean size is within the margin. Agreement between methods doesn't show that they're right.", "quantities": [{"quantity": "the mean energy of HX(g) → HX(surface, split or whole), in eV", "methods_and_checks": ["r²SCAN+rVV10, on the lowest structures that a search on learned potentials and DFT's relaxations found. A mean or a change counts from the starting surface. RPBE, rev-vdW-DF2 and HSE06 are single points on the r²SCAN+rVV10 structures and lattice, and of those only rev-vdW-DF2 has dispersion. The cell keeps the untreated lattice, so a modified layer can be strained. Energies have no zero-point, thermal or spin–orbit terms, and none is a barrier. These values haven't been checked against measurements. The starting surface is a rearranged form, which a search with nothing added found below the surface as it was first made."], "members": [{"member": "F", "note": "Back bonds broken in the cell: 4. Added atoms that lie beneath a neighbour, other than H on N, O or a halogen: 0. Still whole: 0 of the 4 HF.", "r²SCAN+rVV10": -2.29, "RPBE": -1.46, "rev-vdW-DF2": -1.92, "HSE06": -2.0}, {"member": "Cl", "note": "The added atoms lie on the surface, and break none of its back bonds. Still whole: 0 of the 4 HCl.", "r²SCAN+rVV10": -2.45, "RPBE": -1.78, "rev-vdW-DF2": -2.14, "HSE06": -2.26}, {"member": "Br", "note": "The added atoms lie on the surface, and break none of its back bonds. Still whole: 0 of the 4 HBr.", "r²SCAN+rVV10": -2.58, "RPBE": -1.89, "rev-vdW-DF2": -2.27, "HSE06": -2.38}], "agreement": {"margin": 0.03, "all methods": {"on_each_member's_sign": {"agree": 3, "disagree": 0}, "on_each_pair's_order": {"agree": 3, "disagree": 0}}, "RPBE against r²SCAN+rVV10": {"on_each_member's_sign": {"agree": 3, "disagree": 0}, "on_each_pair's_order": {"agree": 3, "disagree": 0}, "mean_difference": 0.73, "mean_absolute_difference_as_percent_of_the_mean_size": 29.9, "mean_absolute_difference_in_changes_between_members_as_percent_of_their_mean_size": 55.2}, "rev-vdW-DF2 against r²SCAN+rVV10": {"on_each_member's_sign": {"agree": 3, "disagree": 0}, "on_each_pair's_order": {"agree": 3, "disagree": 0}, "mean_difference": 0.33, "mean_absolute_difference_as_percent_of_the_mean_size": 13.5, "mean_absolute_difference_in_changes_between_members_as_percent_of_their_mean_size": 20.7}, "HSE06 against r²SCAN+rVV10": {"on_each_member's_sign": {"agree": 3, "disagree": 0}, "on_each_pair's_order": {"agree": 3, "disagree": 0}, "mean_difference": 0.227, "mean_absolute_difference_as_percent_of_the_mean_size": 9.3, "mean_absolute_difference_in_changes_between_members_as_percent_of_their_mean_size": 34.5}}}, {"quantity": "the rise of the vacuum level over the slab's inside, in eV", "methods_and_checks": [{"for": ["F"], "about": "r²SCAN+rVV10, on the lowest structures that a search on learned potentials and DFT's relaxations found. A mean or a change counts from the starting surface. RPBE, rev-vdW-DF2 and HSE06 are single points on the r²SCAN+rVV10 structures and lattice, and of those only rev-vdW-DF2 has dispersion. The cell keeps the untreated lattice, so a modified layer can be strained. Energies have no zero-point, thermal or spin–orbit terms, and none is a barrier. These values haven't been checked against measurements. The starting surface is a rearranged form, which a search with nothing added found below the surface as it was first made. A rebuilt layer's shift of levels depends on the structure that its search ended in, which all the methods share. In 76 such layers a second search moved it by a mean 22% (0.24 eV) in r²SCAN+rVV10, and by up to 2 eV, with a change of sign. It moved 78 plain overlayers' shifts by a mean 4%, and seven of those by 0.05 to 0.5 eV."}, {"for": ["Cl", "Br"], "about": "r²SCAN+rVV10, on the lowest structures that a search on learned potentials and DFT's relaxations found. A mean or a change counts from the starting surface. RPBE, rev-vdW-DF2 and HSE06 are single points on the r²SCAN+rVV10 structures and lattice, and of those only rev-vdW-DF2 has dispersion. The cell keeps the untreated lattice, so a modified layer can be strained. Energies have no zero-point, thermal or spin–orbit terms, and none is a barrier. These values haven't been checked against measurements. The starting surface is a rearranged form, which a search with nothing added found below the surface as it was first made."}], "members": [{"member": "F", "r²SCAN+rVV10": -1.35, "RPBE": -1.28, "rev-vdW-DF2": -1.28, "HSE06": -1.38}, {"member": "Cl", "r²SCAN+rVV10": -0.02, "RPBE": 0.05, "rev-vdW-DF2": -0.05, "HSE06": 0.0}, {"member": "Br", "r²SCAN+rVV10": -0.09, "RPBE": -0.04, "rev-vdW-DF2": -0.15, "HSE06": -0.07}], "agreement": {"margin": 0.03, "all methods": {"on_each_member's_sign": {"agree": 2, "disagree": 1}, "on_each_pair's_order": {"agree": 3, "disagree": 0}}, "RPBE against r²SCAN+rVV10": {"on_each_member's_sign": {"agree": 2, "disagree": 0, "too_close_to_tell": 1}, "on_each_pair's_order": {"agree": 3, "disagree": 0}, "mean_difference": 0.0633, "mean_absolute_difference_as_percent_of_the_mean_size": 13.0, "mean_absolute_difference_in_changes_between_members_as_percent_of_their_mean_size": 1.5}, "rev-vdW-DF2 against r²SCAN+rVV10": {"on_each_member's_sign": {"agree": 2, "disagree": 0, "too_close_to_tell": 1}, "on_each_pair's_order": {"agree": 3, "disagree": 0}, "mean_difference": -0.00667, "mean_absolute_difference_as_percent_of_the_mean_size": 11.0, "mean_absolute_difference_in_changes_between_members_as_percent_of_their_mean_size": 9.8}, "HSE06 against r²SCAN+rVV10": {"on_each_member's_sign": {"agree": 2, "disagree": 0, "too_close_to_tell": 1}, "on_each_pair's_order": {"agree": 3, "disagree": 0}, "mean_difference": 0.00333, "mean_absolute_difference_as_percent_of_the_mean_size": 4.8, "mean_absolute_difference_in_changes_between_members_as_percent_of_their_mean_size": 3.8}}}, {"quantity": "the energy to take off H₂O(g), in eV", "methods_and_checks": ["r²SCAN+rVV10. Each value is one local removal from the lowest structure that a search found, with ligands from within 5 Å. What stays behind was only relaxed, so a value is an upper bound, and can jump by several eV between members with the atom that was within reach and how well its hole heals. All the methods share those structures, so their agreement doesn't make such a jump a trend in etching. None has been checked against a measurement. RPBE, rev-vdW-DF2 and HSE06 are single points on the r²SCAN+rVV10 structures and lattice, and of those only rev-vdW-DF2 has dispersion. The cell keeps the untreated lattice, so a modified layer can be strained. Energies have no zero-point, thermal or spin–orbit terms, and none is a barrier."], "members": [{"member": "F", "note": "Bonds cut: 3 Ga–O and 2 O–H. It had none of its 2 ligands, and took 2 from other atoms.", "r²SCAN+rVV10": 2.47, "RPBE": 1.55, "rev-vdW-DF2": 2.12, "HSE06": 2.11}, {"member": "Cl", "note": "Bonds cut: 2 Ga–O and 1 O–H. It had 1 of its 2 ligands, and took 1 from other atoms.", "r²SCAN+rVV10": 2.16, "RPBE": 1.53, "rev-vdW-DF2": 1.86, "HSE06": 1.99}, {"member": "Br", "note": "Bonds cut: 2 Ga–O and 1 O–H. It had 1 of its 2 ligands, and took 1 from other atoms.", "r²SCAN+rVV10": 2.08, "RPBE": 1.46, "rev-vdW-DF2": 1.77, "HSE06": 1.92}], "agreement": {"margin": 0.03, "all methods": {"on_each_member's_sign": {"agree": 3, "disagree": 0}, "on_each_pair's_order": {"agree": 2, "disagree": 0, "too_close_to_tell": 1}}, "RPBE against r²SCAN+rVV10": {"on_each_member's_sign": {"agree": 3, "disagree": 0}, "on_each_pair's_order": {"agree": 2, "disagree": 0, "too_close_to_tell": 1}, "mean_difference": -0.723, "mean_absolute_difference_as_percent_of_the_mean_size": 32.3, "mean_absolute_difference_in_changes_between_members_as_percent_of_their_mean_size": 76.9}, "rev-vdW-DF2 against r²SCAN+rVV10": {"on_each_member's_sign": {"agree": 3, "disagree": 0}, "on_each_pair's_order": {"agree": 3, "disagree": 0}, "mean_difference": -0.32, "mean_absolute_difference_as_percent_of_the_mean_size": 14.3, "mean_absolute_difference_in_changes_between_members_as_percent_of_their_mean_size": 12.8}, "HSE06 against r²SCAN+rVV10": {"on_each_member's_sign": {"agree": 3, "disagree": 0}, "on_each_pair's_order": {"agree": 3, "disagree": 0}, "mean_difference": -0.23, "mean_absolute_difference_as_percent_of_the_mean_size": 10.3, "mean_absolute_difference_in_changes_between_members_as_percent_of_their_mean_size": 51.3}}}]}